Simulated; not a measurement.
{"formula": "Sr2MgIn", "space_group": "Cmcm", "property": "plasma frequency and Fermi velocity", "method": {"name": "r²SCAN", "program": "The DFT code and BoltzTraP2 26.3.1", "known_error": "In our tests on 28 metals, its plasma frequencies missed the measured ones by 13% in the median and were mostly too high, most of all in the magnets Fe and FeSn, at 1.7 and 2.6 times the measured."}, "notes": ["BoltzTraP2 interpolated the bands from 896 irreducible k-points. The sums over the Fermi surface are at 300 K, without spin–orbit coupling. The plasma frequency is Drude's, unscreened. All electrons are taken to have one mean free path λ, which isn't calculated. Correlations that make electrons heavier are left out.", "These are the figures of the magnetic order that is given, and can change much with that order."], "caution": "The crystal's structure or ground state is in some doubt; see the notes after the results.", "structure": {"cell": {"a": 10.342, "b": 8.603, "c": 6.258}, "sites": [["Sr", "8g", 0.1788, 0.3553, 0.25], ["Mg", "4a", 0, 0, 0], ["In", "4c", 0, 0.7066, 0.25]], "relaxed_in": "r²SCAN", "starting_structure": "a guess, made by putting other elements into another crystal's structure, and relaxing or resizing it with learned potentials"}, "values": {"plasma_frequency_eV": 2.49, "rms_fermi_velocity_1e5_m_per_s": 3.97, "resistivity_times_mean_free_path_1e-16_ohm_m2": 34.2, "lowest_plasma_frequency_eV": 2.33, "highest_plasma_frequency_eV": 2.76, "resistivity_times_mean_free_path_along_best_axis_1e-16_ohm_m2": 29.0, "resistivity_times_mean_free_path_along_worst_axis_1e-16_ohm_m2": 39.0, "spin_polarisation_of_current_percent": 36}, "ground_state": {"method": "r²SCAN", "program": "dft", "energy_above_hull_meV_per_atom": 0, "magnetic_order": "ferromagnetic", "kind_of_order_is_decided_in_this_method": false}, "notes_on_the_results": {"notes": ["The plasma frequency is 2.76 eV along c, 2.37 along a and 2.33 along b, with a root mean square of 2.49.", "The resistivity times λ is 29.0 × 10⁻¹⁶ Ω m² along c, 36.3 along b and 39.0 along a, with a harmonic mean of 34.2.", "The mean plasma frequency is 2.06 eV for the majority spin and 1.41 eV for the minority spin, which add in squares. In these sums the two spins have 0.34 and 0.19 states per eV and atom, with root-mean-square velocities of 4.07 and 3.78 × 10⁵ m/s. With one relaxation time, the current's spin polarisation is 36%, in favour of the majority spin.", "The remaining notes are on the crystal's structure and ground state.", "Learned potentials relaxed some other structures of this formula and put them higher, and DFT didn't calculate them, so one may still be lower.", "DFT often gives a metal weak moments that the real one lacks, so this one's may not be real."]}, "run_times": {"this_property": ["r²SCAN single point with band energies, 7 runs (8 atoms, 336 k-points, spin-polarised): from 16 s (bands at 58 k-points) to 43 s (bands at 896 k-points) on 16 vCPUs (AMD EPYC), summing to 3.4 min.", "BoltzTraP2, band interpolation and Boltzmann transport, 4 runs (8 atoms, 11 bands): from 3 s (58 irreducible k-points) to 6 s (896 irreducible k-points) on 4 vCPUs (AMD EPYC), summing to 17 s.", "Together these used 55 vCPU-minutes."]}}